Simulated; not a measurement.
{"formula": "YAuOSe", "space_group": "P4/nmm", "property": "lattice thermal conductivity", "of": {"temperature_K": 300}, "method": {"name": "harmonic phonons by finite displacements in r²SCAN", "program": "Our DFT code for the forces and phonopy 4.13 for the interpolation, with our own scripts for the force constants and sums", "known_error": "In our tests of r²SCAN, 11 of 136 crystals with a measured structure had an imaginary mode, and in 7 crystals whose lowest mode was at 20i to 73i cm⁻¹, VASP's lay within 9 cm⁻¹ of it."}, "notes": ["The values leave out spin–orbit coupling."], "caution": "Some of these results are doubtful; see the notes after them.", "structure": {"origin_choice": 2, "cell": {"a": 3.916, "c": 9.56}, "sites": [["Y", "2c", 0.25, 0.25, 0.3843], ["Au", "2a", 0.75, 0.25, 0], ["O", "2b", 0.75, 0.25, 0.5], ["Se", "2c", 0.25, 0.25, 0.7837]], "relaxed_in": "r²SCAN", "starting_structure": "a guess, made by putting other elements into a known structure and scaling its cell"}, "values": {"conductivity_W_per_m_K": null}, "ground_state": {"method": "r²SCAN", "program": "our DFT code", "energy_above_hull_meV_per_atom": 162, "magnetic_order": "none"}, "notes_on_the_results": {"notes": ["No conductivity was calculated, since the Boltzmann equation needs every phonon to be real.", "There are imaginary modes at 7 of the 7 wavevectors that were calculated. The lowest calculated mode is 78i cm⁻¹ at Γ. It has 52% of its kinetic energy on Se and 41% on Au, and moves the atoms mostly perpendicular to c. Se moves furthest. So the crystal would distort at 0 K, unless zero-point motion prevents it. Heat can make such a structure stable, which harmonic phonons can't show.", "The remaining notes are on the crystal's structure and ground state.", "In our tests on compounds of Rh, Ir, Pd, Pt or Au with oxygen or a halogen, so narrow a gap in r²SCAN was typically 45 to 65% narrower than HSE06's, which may itself be too wide."]}, "run_times": {"this_property": ["Our DFT code, r²SCAN single point (8 atoms, 512 k-points): 16 s on 4 vCPUs (AMD EPYC).", "Our DFT code, r²SCAN single point, 30 runs: from 15 s (8 atoms, 512 k-points) to 1.9 min (32 atoms, 128 k-points) on 16 vCPUs, summing to 22 min.", "Our DFT code, r²SCAN DFPT permittivity and Born charges with their ground state (8 atoms, 256 k-points, 720-point k-mesh for the density and further k-points of its own for the field's response): 50 s on 16 vCPUs (AMD EPYC).", "phonopy, phonon spectrum and thermal properties from given force constants (8 atoms): 2 s on 4 vCPUs (Intel Xeon).", "phonopy, phonon density of states from given force constants (8 atoms): 1 s on 4 vCPUs (Intel Xeon).", "Together these used 6.1 vCPU-hours."]}}